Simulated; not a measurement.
{"formula": "SeAtBr", "space_group": "P1", "property": "relaxed structure and formation energy", "method": {"name": "r²SCAN+rVV10", "program": "our DFT code", "known_error": "On crystals of molecules or chains in our tests, it missed measured formation enthalpies by 0.07 eV per atom and volumes by 3% on average."}, "notes": ["The values with spin–orbit coupling rest on a further run, with no atom moved. All the others leave it out. In our tests on six compounds, our DFT code and VASP differed by 0.01 eV per atom on average in the coupling's effect on the formation energy.", "The hull is built from a list of measured and predicted phases of these elements, in the same method. Most of those were relaxed by a learned potential and then loosely by DFT, which in a few left the potential's cell as it was.", "A label such as Se1 counts that element's sites, in the structure's order.", "Nearly all the compounds of At from which the hull is built are copies of like elements' compounds, so a missing competing phase is likelier than usual.", "Spin–orbit coupling, left out unless a result names it, is strong in At. In our r²SCAN tests it raised four astatides' formation energies by 0.2 eV per At atom, lowered KAtF₄'s by as much, and narrowed the astatides' gaps by up to 0.9 eV.", "Astatine has no stable isotope, so this crystal is radioactive."], "caution": "Some of these results are doubtful; see the notes after them.", "structure": {"cell": {"a": 5.858, "b": 6.588, "c": 6.033, "alpha": 86.41, "beta": 87.2, "gamma": 88.41}, "sites": [["Se", "1a", 0, 0, 0], ["Se", "1a", 0.1335, 0.3192, 0.0863], ["At", "1a", 0.2375, 0.5382, 0.6991], ["At", "1a", 0.7477, 0.5367, 0.194], ["Br", "1a", 0.3647, 0.82, 0.3157], ["Br", "1a", 0.7221, 0.0922, 0.742]], "relaxed_in": "r²SCAN+rVV10", "before_relaxation": {"source": "a guess, made by putting other elements into another crystal's structure, with its cell estimated from like compounds, by learned potentials and a fit to DFT's volumes", "space_group": "P1", "cell": {"a": 6.03, "b": 6.67, "c": 7.251, "alpha": 75.03, "beta": 81.06, "gamma": 84.47}, "sites": [["Se", "1a", 0, 0, 0], ["Se", "1a", 0.1471, 0.3017, 0.0308], ["At", "1a", 0.241, 0.519, 0.6596], ["At", "1a", 0.7668, 0.5085, 0.1444], ["Br", "1a", 0.3629, 0.7555, 0.2658], ["Br", "1a", 0.7312, 0.1466, 0.7984]]}}, "values": {"formation_energy_eV_per_atom": -0.047, "energy_above_hull_meV_per_atom": 39, "band_gap_eV": 0.86, "gap_is_direct": false, "least_direct_gap_eV": 0.99, "density_g_per_cm3": 5.28, "volume_Å3_per_atom": 38.67, "magnetic_order": "none", "formation_energy_with_spin_orbit_eV_per_atom": -0.08, "band_gap_with_spin_orbit_eV": 0.92, "least_direct_gap_with_spin_orbit_eV": 0.99, "dimensions_of_bonding": 1, "is_polar": true, "nearest_neighbours_Å": {"Se–Br": 2.35, "Se–Se": 2.36, "Se–At": 2.72, "At–Br": 2.95}, "neighbours": {"Se1": "2 Br at 2.35 and 3.09 Å and 1 Se at 2.36 Å", "Se2": "1 Se at 2.36 Å and 2 At at 2.72 Å", "At1": "1 Se at 2.72 Å and 1 Br at 2.95 Å (Se–At–Br 172°)", "At2": "1 Se at 2.72 Å and 1 Br at 2.97 Å (Se–At–Br 173°)", "Br1": "2 At at 2.95 and 2.97 Å and 1 Se at 3.09 Å", "Br2": "1 Se at 2.35 Å"}, "lowest_mixture_of_other_formulas": [{"formula": "AtBr", "space_group": "Cmcm", "share_of_atoms": 0.667, "formation_energy_eV_per_atom": -0.13, "structure_is_by_analogy": true}, {"formula": "Se", "share_of_atoms": 0.333}], "energy_above_that_mixture_meV_per_atom": 39}, "notes_on_the_results": {"notes": ["DFT reaches this structure both by itself and after a learned potential has taken the relaxation's first steps. No distortion of lower symmetry was looked for, except any that an order of spins or orbitals brings, so the crystal may be unstable against one.", "The crystal's relaxation moved far from the starting structure.", "The strongest bonds, judged by their lengths, form chains, and the shortest contact between those is Se–Br at 3.09 Å.", "The formation energy is relative to trigonal Se, solid At₂ (a calculated form, as the solid has never been made) and solid Br₂.", "No moments survive from a start with parallel spins.", "The band gap is indirect, from the zone-boundary point k = (0, 0.5, 0) to a point near k = (0.27, −0.28, 0.26). The least direct gap lies at a point near k = (0.21, −0.36, 0.21). Here k is in the reciprocal axes of the conventional cell.", "Spin–orbit coupling changes the gap by at most a third, and on average narrows the direct gaps by under a third of the least one, so the bands are taken not to be inverted by it.", "At its size, the gap in r²SCAN+rVV10 is typically 20 to 40% too narrow, by our tests, and can be under half the real one."]}, "run_times": {"relaxation_and_ground_state": ["The learned potential PET-MAD, first guess at the structure, which DFT may not use (6 atoms): 14 s on 4 vCPUs (AMD EPYC).", "Our DFT code, r²SCAN+rVV10 single point, 3 runs (6 atoms): from 15 s (48 k-points) to 1.8 min (36 k-points, spin-polarised) on 4 vCPUs, summing to 3.7 min.", "Our DFT code, r²SCAN+rVV10 relaxation, unconverged, 2 runs (6 atoms): 4.3 min (36 k-points, 30 steps) and 9.4 min (180 k-points, 31 steps) on 16 vCPUs (Intel Xeon).", "Our DFT code, r²SCAN+rVV10 relaxation, 4 runs (6 atoms): from 17 s (36 k-points, 2 steps) to 2.7 min (48 k-points, 17 steps) on 16 vCPUs, summing to 5.9 min.", "Our DFT code, r²SCAN+rVV10 relaxation (6 atoms, 24 k-points, 13 steps): 4.8 min on 4 vCPUs (Intel Xeon).", "Our DFT code, r²SCAN+rVV10 single point with band energies, 3 runs (6 atoms, 96 k-points): from 18 s (bands at 45 k-points) to 35 s (bands at 288 k-points) on 16 vCPUs (Intel Xeon), summing to 84 s.", "Our DFT code, r²SCAN+rVV10+SOC single point with band energies, 2 runs (6 atoms, 48 k-points): 25 s (bands at 14 k-points) and 4.2 min (with a search for the band edges over many further k-points) on 16 vCPUs.", "Together these used 7.4 vCPU-hours."]}}